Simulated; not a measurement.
{"formula": "La2Pt3Au4", "space_group": "Fmmm", "property": "plasma frequency and Fermi velocity", "method": {"name": "r²SCAN", "program": "The DFT code and BoltzTraP2 26.3.1", "known_error": "In our tests on 28 metals, its plasma frequencies missed the measured ones by 13% in the median and were mostly too high, most of all in the magnets Fe and FeSn, at 1.7 and 2.6 times the measured."}, "notes": ["BoltzTraP2 interpolated the bands from 1337 irreducible k-points. The sums over the Fermi surface are at 300 K, without spin–orbit coupling. The plasma frequency is Drude's, unscreened. All electrons are taken to have one mean free path λ, which isn't calculated. Correlations that make electrons heavier are left out."], "structure": {"cell": {"a": 5.493, "b": 9.349, "c": 14.06}, "sites": [["La", "8i", 0, 0, 0.3722], ["Pt", "4a", 0, 0, 0], ["Pt", "8e", 0.25, 0.25, 0], ["Au", "16m", 0, 0.1589, 0.1733]], "relaxed_in": "r²SCAN", "starting_structure": "a guess, made by putting other elements into another crystal's structure, and relaxing or resizing it with learned potentials"}, "values": {"plasma_frequency_eV": 3.04, "rms_fermi_velocity_1e5_m_per_s": 4.17, "resistivity_times_mean_free_path_1e-16_ohm_m2": 24.0, "lowest_plasma_frequency_eV": 2.96, "highest_plasma_frequency_eV": 3.12, "resistivity_times_mean_free_path_along_best_axis_1e-16_ohm_m2": 22.7, "resistivity_times_mean_free_path_along_worst_axis_1e-16_ohm_m2": 25.8}, "ground_state": {"method": "r²SCAN", "program": "dft", "energy_above_hull_meV_per_atom": 3, "magnetic_order": "none"}, "notes_on_the_results": {"notes": ["The plasma frequency is 3.12 eV along a, 3.03 along c and 2.96 along b, with a root mean square of 3.04. On their own k-mesh, these sums have 0.41 states per eV and atom at the Fermi level.", "The resistivity times λ is 22.7 × 10⁻¹⁶ Ω m² along a, 23.6 along b and 25.8 along c, with a harmonic mean of 24.0."]}, "run_times": {"this_property": ["r²SCAN single point with band energies (9 atoms, 240 k-points, bands at 88 k-points): 23 s on 4 vCPUs (AMD EPYC).", "r²SCAN single point with band energies, 7 runs (9 atoms, 240 k-points): from 12 s (bands at 195 k-points) to 29 s (bands at 669 k-points) on 16 vCPUs (AMD EPYC), summing to 2.3 min.", "BoltzTraP2, band interpolation and Boltzmann transport, 4 runs (9 atoms, 5 bands): from 4 s (88 irreducible k-points) to 11 s (1,337 irreducible k-points) on 4 vCPUs (AMD EPYC), summing to 25 s.", "Together these used 39 vCPU-minutes."]}}